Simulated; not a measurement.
{"formula": "Ba7Ga10", "space_group": "R-3m", "property": "magnetic ground state among collinear orders", "method": {"name": "r²SCAN", "program": "dft", "known_error": "On metals with no moment on V to Ni or in an f shell in our tests, it told rightly whether a magnet has a net moment or is an antiferromagnet in 4 of 7, gave moments to 7 of 18 that have no magnetic order, and made weak magnets' moments several times too large. Its competing phases and elements may have used any of our builds. Put on one zero, their energies agreed within 0.13 meV per atom in nine of ten, but about one magnetic run in fifty ended in another state."}, "notes": ["The moments are spins alone, and a site's is that within a sphere whose radius is about 0.4 of its atom's shortest bond.", "A label such as Ba2 counts that element's sites, in the structure's order.", "The polarisation is averaged over about 0.1 eV."], "caution": "Some of these results are doubtful; see the notes after them.", "values": {"magnetic_order": "ferromagnetic", "kind_of_order_is_decided_in_this_method": true, "net_moment_μB_per_formula_unit": 0.75, "magnetisation_T": 0.018, "site_moments_μB": {"Ba2": 0.04, "Ba4": 0.05}, "spin_polarisation_at_fermi_level_percent": 5, "list_of_orders": [{"order": "parallel spins", "energy_meV_per_magnetic_atom": -8.2}, {"order": "no moments", "energy_meV_per_magnetic_atom": 0}]}, "structure": {"cell": {"a": 5.985, "c": 47.748}, "sites": [["Ba", "3a", 0, 0, 0], ["Ba", "6c", 0, 0, 0.14], ["Ba", "6c", 0, 0, 0.3706], ["Ba", "6c", 0, 0, 0.4462], ["Ga", "6c", 0, 0, 0.2182], ["Ga", "6c", 0, 0, 0.2982], ["Ga", "18h", 0.1526, 0.8474, 0.9254]], "relaxed_in": "r²SCAN", "starting_structure": "a guess, made by putting other elements into another crystal's structure, and relaxing or resizing it with learned potentials"}, "ground_state": {"method": "r²SCAN", "program": "dft", "energy_above_hull_meV_per_atom": 36}, "notes_on_the_results": {"notes": ["By their coarse meshes of k-points, the list's energies can be several meV off.", "DFT often gives a metal weak moments that the real one lacks, so this one's may not be real.", "This is the lowest state found from seven collinear starts. The list's distances and energies, per magnetic atom, are from rougher runs with fewer k-points, on the structure relaxed from parallel spins. With the full k-points, and relaxed only where that promised a gain, the best other state lies 8.8 meV per magnetic atom higher. Most of the moment lies outside the spheres of the atoms that count as magnetic, so these energies aren't couplings between those atoms' spins. The atoms that count as magnetic here are 4/7 of the Ba."]}}